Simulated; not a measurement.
{"formula": "CuMo6Se6", "space_group": "C2/m", "property": "plasma frequency and Fermi velocity", "method": {"name": "r²SCAN+rVV10", "program": "The DFT code and BoltzTraP2 26.3.1", "known_error": "In our tests on 28 metals, its plasma frequencies missed the measured ones by 13% in the median and were mostly too high, most of all in the magnets Fe and FeSn, at 1.7 and 2.6 times the measured."}, "notes": ["BoltzTraP2 interpolated the bands from 614 irreducible k-points. The sums over the Fermi surface are at 300 K, without spin–orbit coupling. The plasma frequency is Drude's, unscreened. All electrons are taken to have one mean free path λ, which isn't calculated. Correlations that make electrons heavier are left out."], "structure": {"cell": {"a": 16.432, "b": 4.46, "c": 8.74, "beta": 121.76}, "sites": [["Cu", "2a", 0, 0, 0], ["Mo", "4i", 0.1416, 0, 0.3734], ["Mo", "4i", 0.2944, 0, 0.7048], ["Mo", "4i", 0.3154, 0, 0.4231], ["Se", "4i", 0.1241, 0, 0.6526], ["Se", "4i", 0.1648, 0, 0.0908], ["Se", "4i", 0.4657, 0, 0.7465]], "relaxed_in": "r²SCAN+rVV10", "starting_structure": "a guess, made by putting other elements into a known structure and scaling its cell"}, "values": {"plasma_frequency_eV": 1.41, "rms_fermi_velocity_1e5_m_per_s": 1.93, "resistivity_times_mean_free_path_1e-16_ohm_m2": 60.4, "lowest_plasma_frequency_eV": 0.67, "highest_plasma_frequency_eV": 2.1, "resistivity_times_mean_free_path_along_best_axis_1e-16_ohm_m2": 34.4, "resistivity_times_mean_free_path_along_worst_axis_1e-16_ohm_m2": 178}, "ground_state": {"method": "r²SCAN+rVV10", "program": "dft", "energy_above_hull_meV_per_atom": 83, "magnetic_order": "none"}, "notes_on_the_results": {"notes": ["The plasma frequency is 2.10 eV along b, 1.03 at 7° from the normal to the ab plane and 0.67 at 7° from a, with a root mean square of 1.41. On their own k-mesh, these sums have 0.42 states per eV and atom at the Fermi level.", "The resistivity times λ is 34.4 × 10⁻¹⁶ Ω m² along b, 66.9 normal to the ab plane and 178 along a, with a harmonic mean of 60.4."]}, "run_times": {"this_property": ["r²SCAN+rVV10 single point with band energies, 5 runs (13 atoms, 189 k-points): from 12 s (bands at 85 k-points) to 93 s (bands at 320 k-points) on 16 vCPUs, summing to 3.5 min.", "BoltzTraP2, band interpolation and Boltzmann transport, 3 runs (13 atoms, 6 bands): from 4 s (85 irreducible k-points) to 5 s (614 irreducible k-points) on 4 vCPUs (AMD EPYC), summing to 13 s.", "Together these used 57 vCPU-minutes."]}}